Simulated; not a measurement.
{"property": "energy of a planar fault", "host": "InAs", "host_structure": "zinc-blende", "fault": "antiphase boundary on (1 1 2)", "series": ["The antiphase boundary on (1 1 2) in zinc-blende crystals", "Planar faults in zinc-blende InAs"], "definition": "The energy is the excess over the perfect crystal, for each unit of the fault's area. The two elements change places across the boundary, so that as built like atoms bond, as many of each. The cell's two boundaries aren't equivalent, and the energy is their mean. As it relaxed, its two sides moved 0.5 Å sideways from the ideal structure's.", "method": "r²SCAN, with plane waves and PAW, in a periodic cell of 96 atoms with no vacuum, and two boundaries in its 60 Å. The learned potential PET-MAD relaxed 4 shaken starts, and 4 in cells doubled in the plane. r²SCAN relaxed the ideal structure, the potential's lowest and a shake of the best, with the atoms and the cell's third vector free. No atom was added or removed. The plane waves faded out smoothly about a cutoff of 390 eV, with Gaussian smearing of 0.01 eV, and energies are taken to zero width. It was relaxed on 6×3×1 k-points, and its energy is on 11×5×1. The DFT code's search for lower electronic states ran on each final structure, and included magnetic ones. HSE06, PBEsol and LDA repeated it as single points on r²SCAN's structures, at 300, 300 and 300 eV. The structures were scaled by 0.996 for PBEsol and 0.986 for LDA, which brings the pure host to that functional's own volume. HSE06 took the coarser mesh, and its energies add r²SCAN's change from that to the finer one. There is no spin–orbit coupling, and no vibration or temperature. Neighbours are listed out to 3.23 Å, or to 1.22 times the nearest one's distance if that is more.", "known_errors": "Boundaries of this sort haven't been checked against measurements. Cells half as long again moved 14 faults' energies by 1.2 mJ/m² (0.5%) on average, and at most by 9 (2.5%). A search with about three times the starts changed none of 19 boundaries drawn at random.", "doubts": ["Some of these results are doubtful; see the notes after them."], "fault_energy_mJ_per_m2": {"r2SCAN": 611, "HSE06": 620, "PBEsol": 501, "LDA": 511}, "agreement": "The methods agree on the sign. They span 119, or 21% of their mean size.", "at_the_fault_r2SCAN": {"energy_for_each_cell_of_the_plane_meV": 1743.6, "area_of_that_cell_ang2": 45.71, "on_the_coarser_mesh_mJ_per_m2": 605, "expansion_along_the_normal_ang": 0.073, "nearest_inequivalent_atoms": [{"element": "In", "height_ang": -3.14, "neighbours_ang": "1 As at 2.627, 2 As at 2.659, 1 As at 2.755", "bader_charge_e": 0.83}, {"element": "In", "height_ang": -3.06, "neighbours_ang": "1 As at 2.622, 1 As at 2.647, 2 As at 2.686", "bader_charge_e": 0.82}, {"element": "As", "height_ang": -2.02, "neighbours_ang": "1 In at 2.610, 2 In at 2.649, 1 In at 2.664", "bader_charge_e": -0.85}, {"element": "In", "height_ang": -1.94, "neighbours_ang": "2 As at 2.656, 1 As at 2.664, 1 In at 2.782", "bader_charge_e": 0.61}, {"element": "As", "height_ang": -1.79, "neighbours_ang": "1 As at 2.451, 1 In at 2.660, 2 In at 2.686", "bader_charge_e": -0.57}, {"element": "In", "height_ang": -1.79, "neighbours_ang": "1 As at 2.646, 3 As at 2.661", "bader_charge_e": 0.82}, {"element": "In", "height_ang": -0.66, "neighbours_ang": "1 As at 2.616, 1 As at 2.666, 2 In at 2.727", "bader_charge_e": 0.37}, {"element": "In", "height_ang": -0.63, "neighbours_ang": "2 As at 2.649, 1 As at 2.741, 1 In at 2.782", "bader_charge_e": 0.58}, {"element": "As", "height_ang": -0.61, "neighbours_ang": "2 As at 2.584, 1 In at 2.741, 1 In at 2.755", "bader_charge_e": -0.35}, {"element": "As", "height_ang": -0.58, "neighbours_ang": "1 As at 2.451, 3 In at 2.663", "bader_charge_e": -0.56}]}, "starts_on_the_coarser_mesh_r2SCAN": [{"start": "the ideal structure", "atoms": 96, "energy_mJ_per_m2": 605, "sideways_move_from_the_ideal_ang": 0.45, "ended": "as the one given"}, {"start": "the potential's lowest", "atoms": 96, "energy_mJ_per_m2": 605, "sideways_move_from_the_ideal_ang": 0.45}, {"start": "a shake of the best", "atoms": 96, "energy_mJ_per_m2": 605, "sideways_move_from_the_ideal_ang": 0.45}], "perfect_crystal_r2SCAN": {"space_group": "F-43m (216)", "unstrained_cell_to_which_the_indices_refer": {"a_ang": 6.109, "b_ang": 6.109, "c_ang": 6.109, "alpha": 90.0, "beta": 90.0, "gamma": 90.0}, "bulk_modulus_at_fixed_shape_and_sites_GPa": 57, "unstrained_gap_eV": 0.09, "atoms": [{"element": "In", "neighbours_ang": "4 As at 2.645", "bader_charge_e": 0.84}, {"element": "As", "neighbours_ang": "4 In at 2.645", "bader_charge_e": -0.84}]}, "structure_r2SCAN": {"space_group": "P2_1/m (11)", "cell_ang": [[4.32, 0.0, 0.0], [0.0, 10.581, 0.0], [0.0, 0.014, 60.004]], "atoms_ang": ["In 2.160 6.825 0.534", "As 2.160 4.180 0.478", "In 0.000 3.298 1.733", "As 0.000 0.653 1.725", "In 2.160 -0.231 2.982", "As 2.160 7.706 3.020", "In 0.000 6.825 4.283", "As 0.000 4.181 4.215", "In 2.160 3.298 5.465", "As 2.160 0.652 5.462", "In 0.000 -0.232 6.715", "As 0.000 7.704 6.777", "In 2.160 6.818 8.046", "As 2.160 4.178 7.945", "In 0.000 3.299 9.194", "As 0.000 0.650 9.191", "In 2.160 -0.221 10.446", "As 2.160 7.709 10.556", "In 0.000 6.764 11.787", "As 0.000 4.139 11.680", "In 2.160 3.313 12.988", "As 2.160 0.650 12.907", "In 0.000 0.012 14.302", "As 0.000 7.852 14.317", "As 2.160 7.131 15.538", "In 2.160 4.390 15.553", "As 0.000 3.752 16.949", "In 0.000 1.089 16.867", "As 2.160 0.264 18.175", "In 2.160 8.220 18.069", "As 0.000 7.274 19.299", "In 0.000 4.623 19.409", "As 2.160 3.752 20.665", "In 2.160 1.103 20.662", "As 0.000 0.224 21.910", "In 0.000 8.166 21.809", "As 2.160 7.279 23.078", "In 2.160 4.634 23.140", "As 0.000 3.750 24.393", "In 0.000 1.104 24.390", "As 2.160 0.221 25.640", "In 2.160 8.159 25.572", "As 0.000 7.277 26.836", "In 0.000 4.633 26.874", "As 2.160 3.749 28.130", "In 2.160 1.104 28.123", "As 0.000 0.222 29.378", "In 0.000 8.159 29.321", "As 2.160 7.275 30.577", "In 2.160 4.631 30.613", "As 0.000 3.749 31.875", "In 0.000 1.104 31.862", "As 2.160 0.222 33.122", "In 2.160 8.159 33.056", "As 0.000 7.274 34.304", "In 0.000 4.630 34.360", "As 2.160 3.747 35.628", "In 2.160 1.103 35.609", "As 0.000 0.225 36.876", "In 0.000 8.161 36.777", "As 2.160 7.274 38.014", "In 2.160 4.633 38.114", "As 0.000 3.751 39.402", "In 0.000 1.106 39.368", "As 2.160 0.222 40.638", "In 2.160 8.152 40.481", "As 0.000 7.324 41.737", "In 0.000 4.706 41.871", "As 2.160 3.729 43.135", "In 2.160 1.069 43.144", "As 0.000 0.082 44.349", "In 0.000 7.999 44.265", "In 2.160 6.998 45.594", "As 2.160 4.333 45.510", "In 0.000 3.347 46.714", "As 0.000 0.687 46.724", "In 2.160 -0.290 47.988", "As 2.160 7.673 48.122", "In 0.000 6.845 49.377", "As 0.000 4.194 49.221", "In 2.160 3.310 50.491", "As 2.160 0.664 50.457", "In 0.000 -0.217 51.745", "As 0.000 7.723 51.845", "In 2.160 6.836 53.082", "As 2.160 4.191 52.982", "In 0.000 3.313 54.249", "As 0.000 0.669 54.231", "In 2.160 -0.214 55.498", "As 2.160 7.723 55.554", "In 0.000 6.838 56.803", "As 0.000 4.193 56.737", "In 2.160 3.312 57.996", "As 2.160 0.667 57.984", "In 0.000 -0.215 59.245", "As 0.000 7.722 59.282"]}, "notes_on_the_results": {"doubts": ["In HSE06 the DFT code warned of gap_may_close. That is a numerical caution on a cell with little or no gap, and not a finding.", "The two unlike boundaries charge each other, so that in r²SCAN an electron's potential energy changes by about 1.3 eV from one to the other. So the energy depends on their spacing, and no band edges are given, as the cell's aren't a lone boundary's."]}, "run_times": ["r²SCAN relaxation of the perfect crystal, in the DFT code (2 atoms): 10 s on 8 vCPUs (AMD EPYC).", "a search of a boundary's structures on the learned potential PET-MAD (96 atoms): 50 s on 16 vCPUs (AMD EPYC).", "r²SCAN relaxation of a fault, with single points of it and of the perfect crystal, in the DFT code (96 atoms): 6,321 s on 16 vCPUs (Intel Xeon).", "HSE06 single points on r²SCAN's structures, in the DFT code (96 atoms): 2,775 s on 32 vCPUs (AMD EPYC).", "PBEsol search for the perfect crystal's volume, in the DFT code (2 atoms): 4 s on 8 vCPUs (AMD EPYC).", "PBEsol single points on r²SCAN's structures, in the DFT code, 2 runs (96 atoms): 257 to 1,642 s each on 16 vCPUs (Intel Xeon, Intel Xeon 6975P-C).", "LDA search for the perfect crystal's volume, in the DFT code (2 atoms): 4 s on 8 vCPUs (AMD EPYC).", "LDA single points on r²SCAN's structures, in the DFT code, 2 runs (96 atoms): 381 to 766 s each on 16 vCPUs (Intel Xeon).", "TASK single points on r²SCAN's structures, in the DFT code (96 atoms): 555 s on 32 vCPUs (Intel Xeon).", "TASK single points on r²SCAN's structures, in the DFT code (96 atoms): 2,392 s on 16 vCPUs (AMD EPYC)."]}